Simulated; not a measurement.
{"property": "nucleation of a metal on a surface: a small cluster, flat against heaped", "metal": "Re", "atoms": 2, "substrate": "bare C54-TiSi₂(001)", "series": ["Re clusters on bare C54-TiSi₂(001), by the number of atoms", "Clusters of 2 atoms on bare C54-TiSi₂(001), by the metal", "Clusters of 2 Re atoms, by the substrate"], "slab": "The slab was cut from the bulk crystal, with 4 atomic layers. The lowest 2 are held at the bulk's places. Its cell has 96 atoms. This four-layer slab takes a slight (2×1) distortion, which is calculated and not a measured one. This clean face is only metastable. ", "method": "Plane-wave PAW DFT, with a dipole correction, a 3×3 k-mesh and 0.15 eV of Gaussian smearing, from which the energies are extrapolated to none. r²SCAN+rVV10 (cutoff 450 eV) chose the structures. RPBE (420 eV) and PBEsol (420 eV) relaxed those again wherever they give a value, with no wider search. All are on r²SCAN+rVV10's lattice. In the DFT code each final energy had a search for lower electronic states with collinear spins, which doesn't try every magnetic order. There is no spin–orbit, zero-point or thermal term, and no vibrations were calculated. The free atom is in each method's lowest state, which needn't be the real atom's.", "search": "The learned potentials PET-MAD-S v1.6.0 and PET-OMat-S v1.0.0 (with D3) and a third one relaxed 350 random, grown and altered starts, and any that split or came within 4.3 Å of its periodic image was dropped. r²SCAN+rVV10 at 450 eV on a 2×2 k-mesh shifted off Γ began to relax 12 of their low structures, and went on with 3, of which 2 had the full settings. A potential also chose some of the relaxations' steps, but every structure here ends on DFT's own forces (at most 0.06 eV/Å, or 0.08 in the other relaxed methods).", "definitions": "A cluster is heaped if an atom sits on top of others, or stands over 1.2 Å above one and clearly further from the slab, so an upright one counts. Any other is called flat, and can be tilted, puckered or even three-dimensional. Either may be a saddle. One under which a bond of the slab has parted counts apart, as reacted. Reactions, alloying and defects weren't searched for. But for their difference, the energies are of the lower of flat and heaped, and a positive binding is a gain.", "known_errors": "This method missed our own marks against measurements. In r²SCAN+rVV10, dimers' binding on metals had a median error of 47% (0.09 eV; always guessing the measured median gives 34%), too strong in 6 of 14, with the right sign in 10 of 11 changes over 0.1 eV. Lone atoms' binding, nearly all on metals, had a median error of 26% (0.53 eV; always guessing the measured median gives 15%), too strong in 21 of 26, with the right sign in 48 of 62 changes over 0.1 eV. Whether the flat cluster of six is the lower gave the observed wetting in 50 of 59 pairs, and wrongly said 'wets' in 9 and 'does not wet' in 0, while guessing that metals alone are wetted gets 50. No nitride, silica or passivated face was among these. A search of twice the effort from another seed, on 25 random pairs of this sort, ended over 0.1 eV lower for 8 of 129 structures and as much higher for 1 (by at most 1.2 eV, or 11% of that one's binding against free atoms). It found 6 forms that the first hadn't, and missed 3. With a denser mesh (and a metal one layer thicker) or a wider sheet, the binding per atom of 12 clusters of four against free atoms moved by at most 0.09 eV (2%). Heaped less flat moved by at most 0.11 eV (10% of its mean size), but for one case whose new search missed the lowest heap, by 2.0 eV.", "doubts": ["Some of these results are doubtful; see the notes after them."], "energies_eV": {"binding per atom, against lone adatoms": {"r²SCAN+rVV10": 0.36, "RPBE": 0.33}, "binding of the last atom, against a lone adatom": {"r²SCAN+rVV10": 0.72, "RPBE": 0.67}, "energy per atom over the bulk metal": {"r²SCAN+rVV10": 1.99, "RPBE": 1.72, "PBEsol": 1.95}, "binding per atom, against free atoms": {"r²SCAN+rVV10": 5.97, "RPBE": 5.32, "PBEsol": 6.84}}, "agreement_on_the_sign": {"binding per atom, against lone adatoms": "all 2 methods agree"}, "forms_not_found": {"heaped": "The potentials' search gave no heaped structure, so DFT tried none."}, "reacted_over_the_lowest_intact_in_r²SCAN+rVV10_eV": -3.47, "structures_in_r²SCAN+rVV10": {"surface_cell_ang": [[12.55, 0.0], [-1.76, 12.49]], "flat": {"shape": "a line", "raised_atoms": 0, "distances_between_neighbours_ang": [2.55], "each_atom's_nearest_in_the_slab_ang": ["Si 2.30, Si 2.31, Ti 2.59", "Si 2.31, Si 2.31, Ti 2.64"], "heights_over_the_clean_slab's_highest_atom_but_H_ang": [1.57, 1.61], "largest_move_of_a_slab_atom_but_H_ang": 0.45, "bader_charge_e": -2.52, "atoms'_Hirshfeld_moments_muB": [0.0, 0.0], "moment_of_the_cell_muB": 0.0, "work_function_eV": 3.83, "binding_within_the_cluster_lifted_off_and_frozen_eV": 1.83, "binding_of_that_frozen_cluster_to_the_slab_eV": 10.11, "distance_to_its_periodic_image_ang": 10.2, "atoms_from_its_middle_ang": ["Re -1.21 -0.39 -0.02", "Re 1.21 0.39 0.02"], "nearest_slab_atoms_ang": ["Si -2.04 -1.84 -1.61", "Si -0.16 0.58 -1.83", "Si 2.79 -0.24 -1.54", "Ti -2.77 0.94 -1.59", "Ti 1.68 2.42 -1.61", "Ti 0.69 -1.93 -1.57"]}, "reacted": {"shape": "a line", "distances_between_neighbours_ang": [3.02], "each_atom's_nearest_in_the_slab_ang": ["Ti 2.42, Si 2.46, Si 2.47, Si 2.56, Ti 2.68, Si 2.70", "Si 2.34, Si 2.40, Si 2.43, Si 2.50, Si 2.55, Ti 2.57"], "heights_over_the_clean_slab's_highest_atom_but_H_ang": [0.09, -0.23], "slab_bonds_parted": {"Si–Si": 8, "Si–Ti": 6}, "largest_move_of_a_slab_atom_but_H_ang": 1.99, "bader_charge_e": -1.79, "atoms'_Hirshfeld_moments_muB": [0.0, 0.0], "moment_of_the_cell_muB": 0.0, "work_function_eV": 4.27, "distance_to_its_periodic_image_ang": 9.7, "atoms_from_its_middle_ang": ["Re -0.08 -1.50 0.16", "Re 0.08 1.50 -0.16"], "nearest_slab_atoms_ang": ["Si -1.62 0.29 0.90", "Si 1.32 1.34 -2.20", "Ti -0.57 -0.63 -2.05", "Si 0.59 3.60 0.95", "Si -1.55 -3.47 -0.10", "Si -1.43 1.93 -2.10", "Si 2.44 2.48 -0.09", "Si 2.21 -2.65 0.10", "Ti 2.14 -0.03 -0.05", "Ti -2.03 3.07 0.04", "Si 0.32 -3.11 -1.97", "Ti -3.07 -1.55 -0.02", "Ti 0.42 3.96 -1.98", "Ti 0.66 -4.64 0.02", "Si 2.19 -1.25 -2.20"]}}, "lone_adatom": {"binding_against_the_free_atom_eV": {"r²SCAN+rVV10": 5.61, "RPBE": 4.99}, "in_r²SCAN+rVV10": {"each_atom's_nearest_in_the_slab_ang": ["Si 2.27, Si 2.27"], "heights_over_the_clean_slab's_highest_atom_but_H_ang": [1.54], "largest_move_of_a_slab_atom_but_H_ang": 0.27, "bader_charge_e": -1.63, "atoms'_Hirshfeld_moments_muB": [0.0], "moment_of_the_cell_muB": 0.0, "work_function_eV": 3.69}}, "free_atom's_unpaired_electrons": {"r²SCAN+rVV10": 5.0, "RPBE": 5.0, "PBEsol": 5.0}, "bulk_metal_cohesive_energy_eV": {"r²SCAN+rVV10": 7.96, "RPBE": 7.04, "PBEsol": 8.79}, "clean_slab_in_r²SCAN+rVV10": {"work_function_eV": 3.84}, "notes_on_the_results": {"doubts": ["With 1 and 2 Re a reacted structure lies lower in r²SCAN+rVV10, so the intact ones that the energies use are only metastable."]}, "run_times": ["relaxations with a learned potential, and not DFT, 4 runs (97 to 98 atoms): 1 to 13 s each on one shared H100.", "search for a cluster's structures on the learned potential PET-MAD-S v1.6.0, 2 runs (97 to 98 atoms): 217 to 828 s each on 8 vCPUs (AMD EPYC, Intel Xeon).", "search for a cluster's structures on the learned potential PET-OMat-S v1.0.0, 2 runs (97 to 98 atoms): 124 to 406 s each on 8 vCPUs (AMD EPYC, Intel Xeon).", "r²SCAN+rVV10 points of a first look at a cluster, in the DFT code, 7 runs (97 to 98 atoms): 14 to 18 s each on one H100.", "r²SCAN+rVV10 points of a first look at a cluster (first steps chosen on PET-MAD-S v1.6.0, corrected to them), in the DFT code, 9 runs (97 to 98 atoms): 24 to 45 s each on one H100.", "r²SCAN+rVV10 points of a first look at a cluster (first steps chosen on PET-OMat-S v1.0.0, corrected to them), in the DFT code, 5 runs (97 to 98 atoms): 22 to 36 s each on one H100.", "r²SCAN+rVV10 points that relax a cluster (first steps chosen on PET-OMat-S v1.0.0, corrected to them), in the DFT code, 3 runs (97 to 98 atoms): 23 to 39 s each on one H100.", "r²SCAN+rVV10 points that relax a cluster, in the DFT code (98 atoms): 16 s on one H100.", "r²SCAN+rVV10 points that relax a cluster, with the search for lower states (first steps chosen on PET-OMat-S v1.0.0, corrected to them), in the DFT code (98 atoms): 60 s on one H100.", "r²SCAN+rVV10 points that relax a cluster, with the search for lower states, in the DFT code, 2 runs (97 to 98 atoms): 52 to 57 s each on one H100.", "RPBE points that relax a cluster, with the search for lower states (first steps chosen on PET-OMat-S v1.0.0, corrected to them), in the DFT code (98 atoms): 32 s on one H100.", "PBEsol points that relax a cluster, with the search for lower states (first steps chosen on PET-OMat-S v1.0.0, corrected to them), in the DFT code (98 atoms): 31 s on one H100.", "r²SCAN+rVV10 single points of a cluster lifted off its slab, with the search for lower states, in the DFT code (2 atoms): 17 s on one H100.", "r²SCAN+rVV10 relaxation of a clean slab (96 atoms): 940 s on 16 vCPUs (AMD EPYC).", "test of whether clusters break a slab's bonds, on the learned potential PET-MAD-S v1.6.0 (100 atoms): 202 s on 4 vCPUs (AMD EPYC).", "test of whether clusters break a slab's bonds, on the learned potential PET-OMat-S v1.0.0 (100 atoms): 111 s on 4 vCPUs (AMD EPYC).", "drawing of a cluster's random starts, 14 runs (97 to 102 atoms): 2 to 4 s each on 4 vCPUs (AMD EPYC, Intel Xeon).", "r²SCAN+rVV10 points that relax a cluster (first steps chosen on PET-MAD-S v1.6.0, corrected to them), in the DFT code (97 atoms): 16 s on one H100.", "r²SCAN+rVV10 points that relax a cluster, with the search for lower states (first steps chosen on PET-MAD-S v1.6.0, corrected to them), in the DFT code (97 atoms): 54 s on one H100.", "RPBE relaxation of a clean slab, 2 runs (96 atoms): 62 to 275 s each on 16 vCPUs (AMD EPYC).", "RPBE points that relax a cluster, with the search for lower states (first steps chosen on PET-MAD-S v1.6.0, corrected to them), in the DFT code (97 atoms): 42 s on one H100.", "PBEsol relaxation of a clean slab, 2 runs (96 atoms): 104 to 673 s each on 16 vCPUs (Intel Xeon).", "PBEsol points that relax a cluster, with the search for lower states (first steps chosen on PET-MAD-S v1.6.0, corrected to them), in the DFT code (97 atoms): 32 s on one H100.", "r²SCAN+rVV10 single point of a clean slab, with the search for lower states, in the DFT code (96 atoms): 732 s on 16 vCPUs (AMD EPYC).", "r²SCAN+rVV10 states of a free atom in the DFT code (1 atoms): 34 s on 8 vCPUs (AMD EPYC).", "r²SCAN+rVV10 relaxation of a bulk metal in the DFT code (2 atoms): 15 s on 8 vCPUs (AMD EPYC).", "RPBE single point of a clean slab, with the search for lower states, in the DFT code (96 atoms): 512 s on 16 vCPUs (AMD EPYC).", "RPBE states of a free atom in the DFT code (1 atoms): 10 s on 8 vCPUs (AMD EPYC).", "RPBE relaxation of a bulk metal in the DFT code (2 atoms): 8 s on 8 vCPUs (AMD EPYC).", "PBEsol single point of a clean slab, with the search for lower states, in the DFT code (96 atoms): 414 s on 16 vCPUs (Intel Xeon).", "PBEsol states of a free atom in the DFT code (1 atoms): 11 s on 8 vCPUs (AMD EPYC).", "PBEsol relaxation of a bulk metal in the DFT code (2 atoms): 9 s on 8 vCPUs (AMD EPYC)."]}